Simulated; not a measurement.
{"material": "F-43m LiAlGe(110) on Pca2₁ ZrO₂(110)", "family": "junctions of semiconductors and insulators", "design": {"substrate": "ZrO2 Pca2_1", "film": "LiAlGe", "fit": 1}, "method": "One abrupt interface between two stoichiometric slabs in vacuum, at 0 K, with the film strained to the substrate. Indices are on the axes of each space group's standard setting. Each crystal was relaxed beforehand in r²SCAN+rVV10 in VASP. The learned potential PET-MAD ranked its faces and endings, and with D3 chose the arrangement, and but for magnetic metals and some other magnets set the film's thinning and inner displacements and each slab's far face, which DFT holds as they are. r²SCAN+rVV10 in our DFT code (PAW, 480 eV, dipole correction) relaxed up to 6 Å on each side of the interface, and the same atoms of each slab alone, for up to three pairs of endings. The values are those of the pair with the highest work of separation less the cost of its two cuts, which is the potential's less what the bare slabs gain in DFT. Band edges are those of the unstrained bulk crystals in HSE06, plus any spin–orbit shift from r²SCAN in VASP, lined up by the atoms' potentials in each slab's middle, and followed to the interface along any field there.", "check_against_measurements": {"summary": "The valence offsets were compared with published measurements on 103 pairs, whatever face was measured, and the conduction offsets on 40, many of them derived from measured gaps. They were 0.91 and 0.93 eV off (root mean square). Half of the valence offsets were within 0.38 eV, but 19 missed by over 1 eV, and the worst by 3.9 eV. Sorted afterwards, those with a face that is said to be made neutral by a partly filled plane, or with a warning of a field, did no better than predicting no change, and those with a gap of over 6 eV were about 1.2 eV off. The work and the dipole are unchecked. About a fifth of the library was added after this comparison: most of its magnets, ordered alloys and semimetals, every crystal of over 24 atoms, and those with Pr, Nd or a noble gas.", "properties": {"valence offset": {"bar": "missed, with a mean error in a change of 0.92 eV, against a bar of 0.35 and 1.76 for predicting no change", "least_change_taken_as_resolved": "0.95 eV"}, "conduction offset": {"bar": "missed, with a mean error in a change of 0.70 eV, against a bar of 0.35 and 1.42 for predicting no change", "least_change_taken_as_resolved": "0.95 eV"}}}, "known_limit": "Our DFT code often warns that a k-mesh, which is shifted off Γ, lacks the crystal's symmetry. For 107 bulk crystals with that warning, the HSE06 gaps were within 0.1 eV of VASP's. Its effect on the slabs is untested.", "warnings": ["Nothing tests how far the two crystals would react in time, or whether this interface could be grown. Other faces, endings or oxygen contents can give very different values."], "caution": "Some of these results are doubtful; see the notes after them.", "substrate": {"formula": "ZrO2", "space_group": "Pca2_1", "lattice_lengths_A": [5.272, 5.064, 5.085], "face": "(110)", "cells_in_the_ending": 1, "outer_planes_before_relaxing": "ZrO₃, Zr at 0.4 Å, O at 0.9 Å, O at 1.3 Å", "on_the_relaxed_bare_face": "each element's outermost atom lies at a depth of 0.0 Å for O and 0.4 Å for Zr", "hse06_gap_eV": 5.5, "r2scan_rvv10_gap_without_spin_orbit_coupling_eV": 4.39, "spin_orbit_coupling_included": true, "bare_ionisation_energy_eV": 6.95, "bare_electron_affinity_eV": 1.45}, "film": {"formula": "LiAlGe", "space_group": "F-43m", "lattice_lengths_A": [5.951, 5.951, 5.951], "face": "(110)", "cells_in_the_ending": 1, "outer_planes_before_relaxing": "LiAlGe, LiAlGe at 2.1 Å", "on_the_relaxed_bare_face": "each element's outermost atom lies at a depth of 0.0 Å for Li, 0.2 Å for Ge and 0.8 Å for Al", "note": "The lattice lengths are the unstrained crystal's, and the bare levels the strained film's.", "hse06_gap_eV": 0.32, "r2scan_rvv10_gap_without_spin_orbit_coupling_eV": 0.25, "spin_orbit_coupling_included": true, "bare_ionisation_energy_eV": 3.87, "bare_electron_affinity_eV": 3.54}, "fit": "3 cells of LiAlGe(110) on 2 of ZrO₂(110), with [1-1-2] along [1-10], in 74.3 Å² and 219 atoms; the film is strained by +0.3% and −1.3% in the plane and +0.4% along its normal", "values": {"valence_offset_eV": 4.93, "conduction_offset_eV": -0.25, "work_of_separation_J_per_m2": 1.52, "shortest_distance_across_A": 1.77, "interface_dipole_eV": 1.85, "alignment": "straddling (type I), with the lower conduction edge in LiAlGe and the higher valence edge in LiAlGe"}, "standard_errors": {}, "definitions": {"valence_offset_eV": "The film's valence edge less the substrate's.", "conduction_offset_eV": "The film's conduction edge less the substrate's.", "work_of_separation_J_per_m2": "The energy to part the interface into two relaxed slabs, with the film still strained.", "shortest_distance_across_A": "The shortest distance between an atom of the substrate and one of the film.", "interface_dipole_eV": "How far joining raises the film's levels against the substrate's, from where a common vacuum level puts them."}, "search": ["the learned potential PET-MAD, with D3's dispersion, relaxed 64 placings of 2 pairs of endings, and has a work of separation of 1.80 J/m² for this one", "ZrO₂ ends, before relaxing and in one cell of its face, in ZrO₃, Zr at 0.4 Å, O at 0.9 Å, O at 1.3 Å", "LiAlGe ends, before relaxing and in one cell of its face, in LiAlGe, LiAlGe at 2.1 Å"], "other_endings": ["in the same DFT with ZrO₂ ending in O, Zr₂O at 0.6 Å, O₂ at 0.9 Å, ZrO₃ at 2.4 Å, which ranks 0.10 J/m² behind: valence offset +4.38 eV, conduction offset −0.80 eV, dipole +1.19 eV and work of separation 1.56 J/m², with a bare ionisation energy of 7.05 eV for ZrO₂ and Al–O nearest across (its joined cell's furthest atom, of Li, moved 2.38 Å; less sure, for a rearranged joined cell and the start of a reaction or of mixing)"], "bonding": "shortest distance across 1.77 Å (Al–O, the film's atom first); contacts within 1.17 times their covalent radii and 0.7 Å of both atoms' shortest: Al–O 2.7 per nm² at 1.77–1.85 Å, Li–O 10.8 per nm² at 1.87–2.24 Å, Ge–Zr 5.4 per nm² at 2.75–3.36 Å, Al–Zr 1.3 per nm² at 3.36 Å", "structure": {"cell_A": [[0.0, 7.31, 0.0], [-10.171, 0.0, 0.0], [0.0, 0.0, 53.76]], "symbols": "O O O Zr Zr O O Zr Zr O O O O O O Zr Zr O O Zr Zr O O O O O O Zr Zr O O Zr Zr O O O O O O Zr Zr O O Zr Zr O O O O O O Zr Zr O O Zr Zr O O O O O O Zr Zr O O Zr Zr O O O O O O Zr Zr O O Zr Zr O O O O O O Zr Zr O O Zr Zr O O O O O O Zr Zr O O Zr Zr O O O O O O Zr Zr O O Zr Zr O O O Li Al Ge Li Al Ge Li Al Ge Li Al Ge Li Al Ge Li Al Ge Li Al Ge Li Al Ge Li Al Ge Li Al Ge Li Al Ge Li Al Ge Li Al Ge Li Al Ge Li Al Ge Li Al Ge Li Al Ge Li Al Ge Li Al Ge Li Al Ge Li Al Ge Li Al Ge Li Al Ge Li Al Ge Li Al Ge Li Al Ge Li Al Ge Li Al Ge Li Al Ge Li Al Ge Li Al Ge Li Al Ge Li Al Ge", "substrate_atoms": 120, "positions_from_the_learned_potential_A": [[-3.87, 3.36, 6.64], [-1.64, 0.46, 6.67], [-1.23, 3.26, 6.85], [-5.05, 4.95, 7.09], [-5.15, 1.58, 7.12], [-4.23, 6.87, 7.18], [-1.77, 5.37, 8.0], [-2.53, 3.38, 8.42], [-2.52, 7.21, 8.44], [-3.81, 1.69, 8.75], [-4.31, 4.56, 8.86], [-1.24, 1.62, 8.87], [-3.82, 6.86, 10.24], [-1.82, 3.97, 10.29], [-1.27, 6.76, 10.4], [-5.06, 1.26, 10.56], [-5.1, 5.09, 10.7], [-4.37, 3.1, 11.16], [-1.83, 1.59, 11.61], [-2.53, 6.93, 12.12], [-2.53, 3.4, 12.24], [-3.81, 5.25, 12.37], [-4.38, 0.7, 12.47], [-1.27, 5.11, 12.5], [-3.81, 3.08, 13.92], [-1.83, 0.18, 13.95], [-1.27, 2.94, 14.04], [-5.08, 4.8, 14.17], [-5.08, 1.26, 14.3], [-4.38, 6.6, 14.81], [-1.83, 5.1, 15.26], [-2.53, 3.13, 15.77], [-2.53, 6.9, 15.9], [-3.81, 1.45, 16.02], [-4.38, 4.2, 16.12], [-1.27, 1.31, 16.15], [-3.81, 6.58, 17.57], [-1.83, 3.69, 17.6], [-1.27, 6.45, 17.7], [-5.08, 0.99, 17.82], [-5.08, 4.77, 17.95], [-4.38, 2.8, 18.46], [-1.81, 1.29, 18.92], [-2.51, 6.63, 19.4], [-2.54, 3.09, 19.51], [-3.85, 5.0, 19.65], [-4.27, 0.45, 19.94], [-1.28, 4.79, 19.8], [-3.69, 3.04, 21.36], [-1.58, 7.07, 21.15], [-1.12, 2.63, 21.21], [-5.14, 4.47, 21.4], [-5.12, 0.79, 21.74], [-4.13, 5.96, 22.37], [-1.54, 4.7, 22.76], [-2.32, 2.61, 22.92], [-2.3, 6.64, 23.04], [-3.6, 1.03, 23.09], [-1.82, 2.99, 24.8], [-1.03, 1.01, 23.3], [-8.96, 3.36, 6.64], [-6.73, 0.46, 6.67], [-6.32, 3.26, 6.85], [-10.13, 4.95, 7.09], [-0.07, 1.58, 7.12], [-9.32, 6.87, 7.18], [-6.86, 5.37, 8.0], [-7.62, 3.38, 8.42], [-7.6, 7.21, 8.44], [-8.89, 1.69, 8.75], [-9.4, 4.56, 8.86], [-6.33, 1.62, 8.87], [-8.91, 6.86, 10.24], [-6.91, 3.97, 10.29], [-6.36, 6.76, 10.4], [-10.14, 1.26, 10.56], [-0.02, 5.09, 10.7], [-9.46, 3.1, 11.16], [-6.92, 1.59, 11.61], [-7.62, 6.93, 12.12], [-7.62, 3.4, 12.24], [-8.9, 5.25, 12.37], [-9.46, 0.7, 12.47], [-6.36, 5.11, 12.5], [-8.9, 3.08, 13.92], [-6.92, 0.18, 13.95], [-6.36, 2.94, 14.04], [-10.16, 4.8, 14.17], [-10.16, 1.26, 14.3], [-9.46, 6.6, 14.81], [-6.92, 5.1, 15.26], [-7.62, 3.13, 15.77], [-7.62, 6.9, 15.9], [-8.9, 1.45, 16.02], [-9.46, 4.2, 16.12], [-6.36, 1.31, 16.15], [-8.9, 6.58, 17.57], [-6.92, 3.69, 17.6], [-6.36, 6.45, 17.7], [-10.16, 0.99, 17.82], [-10.16, 4.77, 17.95], [-9.46, 2.8, 18.46], [-6.78, 1.28, 19.07], [-7.58, 6.61, 19.42], [-7.69, 3.03, 19.48], [-8.9, 5.0, 19.62], [-9.24, 0.55, 19.75], [-6.4, 4.68, 19.82], [-8.77, 3.01, 21.32], [-6.72, 6.88, 21.32], [-6.18, 2.55, 21.76], [-10.13, 4.55, 21.4], [-9.92, 1.04, 21.59], [-9.37, 6.34, 21.97], [-6.54, 4.82, 22.9], [-7.57, 2.98, 23.42], [-7.82, 6.41, 23.29], [-8.35, 1.12, 22.89], [-8.96, 4.42, 23.63], [-6.06, 0.07, 24.0], [-1.2, 1.22, 47.12], [-9.77, 6.28, 46.34], [-1.97, 6.0, 46.9], [-1.07, 4.73, 44.65], [-9.5, 2.26, 44.75], [-8.67, 4.71, 44.7], [-1.09, 1.1, 42.58], [-9.55, 5.98, 42.58], [-1.93, 5.98, 42.56], [-1.08, 4.75, 40.47], [-2.76, 7.19, 40.47], [-8.7, 4.75, 40.47], [-7.86, 3.53, 38.36], [-9.54, 5.97, 38.36], [-1.92, 5.97, 38.36], [-1.08, 4.75, 36.25], [-2.76, 7.19, 36.25], [-8.7, 4.75, 36.25], [-1.08, 1.1, 34.14], [-9.54, 5.97, 34.14], [-1.92, 5.97, 34.14], [-1.08, 4.75, 32.03], [-9.54, 2.31, 32.02], [-8.7, 4.75, 32.02], [-1.08, 1.11, 29.94], [-9.53, 5.98, 29.89], [-1.93, 5.99, 29.96], [-1.12, 4.79, 27.84], [-2.76, 7.28, 27.85], [-8.69, 4.75, 27.77], [-1.01, 1.36, 25.24], [-9.73, 6.39, 26.16], [-2.05, 6.13, 25.79], [-4.59, 6.09, 47.12], [-2.99, 3.85, 46.34], [-5.36, 3.57, 46.9], [-4.46, 2.29, 44.65], [-2.72, 7.14, 44.75], [-1.89, 2.28, 44.7], [-4.48, 5.97, 42.58], [-2.77, 3.54, 42.58], [-5.32, 3.54, 42.56], [-4.47, 2.31, 40.47], [-6.15, 4.75, 40.47], [-1.92, 2.31, 40.47], [-1.08, 1.1, 38.36], [-2.76, 3.53, 38.36], [-5.31, 3.53, 38.36], [-4.47, 2.31, 36.25], [-6.15, 4.75, 36.25], [-1.92, 2.31, 36.25], [-4.47, 5.97, 34.14], [-2.76, 3.53, 34.14], [-5.31, 3.53, 34.14], [-4.47, 2.31, 32.03], [-2.76, 7.19, 32.02], [-1.92, 2.31, 32.02], [-4.5, 5.94, 29.85], [-2.79, 3.55, 29.95], [-5.33, 3.52, 29.9], [-4.56, 2.26, 27.7], [-6.14, 4.66, 27.6], [-1.97, 2.37, 27.94], [-5.11, 5.69, 24.14], [-2.93, 3.74, 25.97], [-5.39, 3.39, 25.51], [-7.98, 3.66, 47.12], [-6.38, 1.41, 46.34], [-8.75, 1.13, 46.9], [-7.85, 7.16, 44.65], [-6.11, 4.7, 44.75], [-5.28, 7.15, 44.7], [-7.87, 3.54, 42.58], [-6.16, 1.11, 42.58], [-8.71, 1.1, 42.56], [-7.86, 7.19, 40.47], [-9.54, 2.31, 40.47], [-5.31, 7.19, 40.47], [-4.47, 5.97, 38.36], [-6.15, 1.1, 38.36], [-8.7, 1.1, 38.36], [-7.86, 7.19, 36.25], [-9.54, 2.31, 36.25], [-5.31, 7.19, 36.25], [-7.86, 3.53, 34.14], [-6.15, 1.1, 34.14], [-8.7, 1.1, 34.14], [-7.86, 7.19, 32.03], [-6.15, 4.75, 32.02], [-5.31, 7.19, 32.02], [-7.85, 3.56, 29.87], [-6.13, 1.07, 29.86], [-8.7, 1.12, 29.95], [-7.76, 7.25, 27.84], [-9.59, 2.33, 27.82], [-5.27, 7.08, 27.73], [-0.47, 4.3, 24.5], [-6.1, 0.97, 25.58], [-8.61, 1.25, 25.75]], "relaxed_positions_A": [[-3.87, 3.36, 6.64], [-1.64, 0.46, 6.67], [-1.23, 3.26, 6.85], [-5.05, 4.95, 7.09], [-5.15, 1.58, 7.12], [-4.23, 6.87, 7.18], [-1.77, 5.37, 8.0], [-2.53, 3.38, 8.42], [-2.52, 7.21, 8.44], [-3.81, 1.69, 8.75], [-4.31, 4.56, 8.86], [-1.24, 1.62, 8.87], [-3.82, 6.86, 10.24], [-1.82, 3.97, 10.29], [-1.27, 6.76, 10.4], [-5.06, 1.26, 10.56], [-5.1, 5.09, 10.7], [-4.37, 3.1, 11.16], [-1.83, 1.59, 11.61], [-2.53, 6.93, 12.12], [-2.53, 3.4, 12.24], [-3.81, 5.25, 12.37], [-4.38, 0.7, 12.47], [-1.27, 5.11, 12.5], [-3.81, 3.08, 13.92], [-1.83, 0.18, 13.95], [-1.27, 2.94, 14.04], [-5.08, 4.8, 14.17], [-5.08, 1.26, 14.3], [-4.38, 6.6, 14.81], [-1.83, 5.1, 15.26], [-2.53, 3.13, 15.77], [-2.53, 6.9, 15.9], [-3.81, 1.45, 16.02], [-4.38, 4.2, 16.12], [-1.27, 1.31, 16.15], [-3.81, 6.58, 17.57], [-1.83, 3.69, 17.6], [-1.27, 6.45, 17.7], [-5.08, 0.99, 17.82], [-5.08, 4.77, 17.95], [-4.38, 2.8, 18.46], [-1.83, 1.3, 18.89], [-2.52, 6.64, 19.43], [-2.55, 3.1, 19.55], [-3.84, 4.99, 19.64], [-4.29, 0.44, 19.93], [-1.28, 4.79, 19.79], [-3.73, 3.02, 21.36], [-1.59, 7.06, 21.15], [-1.17, 2.63, 21.21], [-5.16, 4.48, 21.43], [-5.14, 0.81, 21.77], [-4.15, 5.97, 22.37], [-1.57, 4.71, 22.75], [-2.35, 2.64, 22.95], [-2.31, 6.64, 23.08], [-3.61, 1.02, 23.08], [-1.8, 3.0, 24.8], [-1.03, 1.02, 23.3], [-8.96, 3.36, 6.64], [-6.73, 0.46, 6.67], [-6.32, 3.26, 6.85], [-10.13, 4.95, 7.09], [-0.07, 1.58, 7.12], [-9.32, 6.87, 7.18], [-6.86, 5.37, 8.0], [-7.62, 3.38, 8.42], [-7.6, 7.21, 8.44], [-8.89, 1.69, 8.75], [-9.4, 4.56, 8.86], [-6.33, 1.62, 8.87], [-8.91, 6.86, 10.24], [-6.91, 3.97, 10.29], [-6.36, 6.76, 10.4], [-10.14, 1.26, 10.56], [-0.02, 5.09, 10.7], [-9.46, 3.1, 11.16], [-6.92, 1.59, 11.61], [-7.62, 6.93, 12.12], [-7.62, 3.4, 12.24], [-8.9, 5.25, 12.37], [-9.46, 0.7, 12.47], [-6.36, 5.11, 12.5], [-8.9, 3.08, 13.92], [-6.92, 0.18, 13.95], [-6.36, 2.94, 14.04], [-10.16, 4.8, 14.17], [-10.16, 1.26, 14.3], [-9.46, 6.6, 14.81], [-6.92, 5.1, 15.26], [-7.62, 3.13, 15.77], [-7.62, 6.9, 15.9], [-8.9, 1.45, 16.02], [-9.46, 4.2, 16.12], [-6.36, 1.31, 16.15], [-8.9, 6.58, 17.57], [-6.92, 3.69, 17.6], [-6.36, 6.45, 17.7], [-10.16, 0.99, 17.82], [-10.16, 4.77, 17.95], [-9.46, 2.8, 18.46], [-6.81, 1.29, 19.0], [-7.6, 6.62, 19.44], [-7.68, 3.03, 19.55], [-8.9, 4.98, 19.61], [-9.27, 0.55, 19.73], [-6.38, 4.68, 19.8], [-8.83, 2.99, 21.29], [-6.71, 6.88, 21.28], [-6.25, 2.55, 21.66], [-10.15, 4.56, 21.44], [-9.96, 1.05, 21.6], [-9.37, 6.35, 21.93], [-6.58, 4.83, 22.87], [-7.6, 2.98, 23.42], [-7.83, 6.43, 23.28], [-8.35, 1.11, 22.83], [-9.0, 4.4, 23.54], [-6.07, 0.09, 23.93], [-1.2, 1.26, 47.09], [-9.77, 6.32, 46.31], [-1.97, 6.04, 46.87], [-1.07, 4.77, 44.62], [-9.5, 2.3, 44.72], [-8.67, 4.75, 44.68], [-1.09, 1.14, 42.55], [-9.55, 6.02, 42.56], [-1.93, 6.02, 42.53], [-1.08, 4.79, 40.44], [-2.76, 7.23, 40.44], [-8.7, 4.79, 40.44], [-7.86, 3.57, 38.33], [-9.54, 6.01, 38.33], [-1.92, 6.01, 38.33], [-1.08, 4.79, 36.22], [-2.76, 7.23, 36.22], [-8.7, 4.79, 36.22], [-1.08, 1.13, 34.11], [-9.54, 6.01, 34.11], [-1.92, 6.01, 34.11], [-1.08, 4.79, 32.0], [-9.54, 2.35, 32.0], [-8.7, 4.79, 32.0], [-1.09, 1.14, 29.94], [-9.54, 6.02, 29.88], [-1.92, 6.02, 29.92], [-1.09, 4.8, 27.86], [-2.75, 7.3, 27.86], [-8.66, 4.78, 27.68], [-1.02, 1.37, 25.26], [-9.69, 6.42, 26.08], [-2.02, 6.15, 25.77], [-4.59, 6.13, 47.09], [-2.99, 3.88, 46.31], [-5.36, 3.61, 46.87], [-4.46, 2.33, 44.62], [-2.72, 7.18, 44.72], [-1.89, 2.32, 44.68], [-4.48, 6.01, 42.55], [-2.77, 3.58, 42.56], [-5.32, 3.58, 42.53], [-4.47, 2.35, 40.44], [-6.15, 4.79, 40.44], [-1.92, 2.35, 40.44], [-1.08, 1.13, 38.33], [-2.76, 3.57, 38.33], [-5.31, 3.57, 38.33], [-4.47, 2.35, 36.22], [-6.15, 4.79, 36.22], [-1.92, 2.35, 36.22], [-4.47, 6.01, 34.11], [-2.76, 3.57, 34.11], [-5.31, 3.57, 34.11], [-4.47, 2.35, 32.0], [-2.76, 7.23, 32.0], [-1.92, 2.35, 32.0], [-4.5, 5.97, 29.84], [-2.78, 3.58, 29.94], [-5.32, 3.54, 29.82], [-4.55, 2.24, 27.68], [-6.12, 4.69, 27.57], [-1.96, 2.39, 27.9], [-5.11, 5.71, 24.16], [-2.9, 3.75, 25.97], [-5.36, 3.37, 25.39], [-7.98, 3.7, 47.09], [-6.38, 1.45, 46.31], [-8.75, 1.17, 46.87], [-7.85, 7.2, 44.62], [-6.11, 4.74, 44.72], [-5.28, 7.19, 44.68], [-7.87, 3.58, 42.55], [-6.16, 1.14, 42.56], [-8.71, 1.14, 42.53], [-7.86, 7.23, 40.44], [-9.54, 2.35, 40.44], [-5.31, 7.23, 40.44], [-4.47, 6.01, 38.33], [-6.15, 1.14, 38.33], [-8.7, 1.13, 38.33], [-7.86, 7.23, 36.22], [-9.54, 2.35, 36.22], [-5.31, 7.23, 36.22], [-7.86, 3.57, 34.11], [-6.15, 1.14, 34.11], [-8.7, 1.13, 34.11], [-7.86, 7.23, 32.0], [-6.15, 4.79, 32.0], [-5.31, 7.23, 32.0], [-7.85, 3.61, 29.87], [-6.13, 1.1, 29.84], [-8.7, 1.15, 29.89], [-7.74, 7.29, 27.83], [-9.59, 2.38, 27.83], [-5.24, 7.08, 27.65], [-0.4, 4.25, 24.6], [-6.08, 0.96, 25.57], [-8.59, 1.33, 25.69]], "largest_force_eV_per_A": 0.061}, "notes_on_the_results": {"warnings": ["The joined cell has rearranged, moving an atom of O in ZrO₂ by 3.1 Å and an atom of Li in LiAlGe by 3.0 Å, and another search could end elsewhere.", "The crystals have begun to react or mix, and the values include that. These atoms have lost at least half of their shortest bonds to their own crystal, and are bonded to the other: 1 O of ZrO₂ (from Zr to Al) and 2 Li of LiAlGe (from Ge to O)."]}, "run_times": ["structure search with the learned potential PET-MAD and D3 (219 atoms): 951 s on 16 vCPUs (AMD EPYC).", "r²SCAN+rVV10 potentials and edges of a bulk crystal in our DFT code, 2 runs (3 to 12 atoms): 5 to 8 s each on 16 vCPUs (AMD EPYC, Intel Xeon).", "HSE06 band edges of a bulk crystal in our DFT code, 2 runs (3 to 12 atoms): 5 to 8 s each on 16 vCPUs (AMD EPYC).", "r²SCAN+rVV10 relaxation of a slab in our DFT code, 5 runs (99 to 219 atoms): 49 to 1,018 s each on 16 vCPUs (AMD EPYC, Intel Xeon).", "r²SCAN+rVV10 single point of a slab in our DFT code, 5 runs (99 to 219 atoms): 48 to 477 s each on 16 vCPUs (AMD EPYC, Intel Xeon)."]}